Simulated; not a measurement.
{"material": "P2₁/c Pb₂O₃(10-2) on Pbam PbZrO₃(011)", "family": "junctions of semiconductors and insulators", "design": {"substrate": "PbZrO3", "film": "Pb2O3", "fit": 1}, "method": "One abrupt interface between two stoichiometric slabs in vacuum, at 0 K, with the film strained to the substrate. Indices are on the axes of each space group's standard setting. Each crystal was relaxed beforehand in r²SCAN+rVV10 in VASP. The learned potential PET-MAD ranked its faces and endings, and with D3 chose the arrangement, and but for magnetic metals and some other magnets set the film's thinning and inner displacements and each slab's far face, which DFT holds as they are. r²SCAN+rVV10 in our DFT code (PAW, 480 eV, dipole correction) relaxed up to 6 Å on each side of the interface, and the same atoms of each slab alone, for up to three pairs of endings. The values are those of the pair with the highest work of separation less the cost of its two cuts, which is the potential's less what the bare slabs gain in DFT. Band edges are those of the unstrained bulk crystals in HSE06, plus any spin–orbit shift from r²SCAN in VASP, lined up by the atoms' potentials in each slab's middle, and followed to the interface along any field there.", "check_against_measurements": {"summary": "The valence offsets were compared with published measurements on 103 pairs, whatever face was measured, and the conduction offsets on 40, many of them derived from measured gaps. They were 0.91 and 0.93 eV off (root mean square). Half of the valence offsets were within 0.38 eV, but 19 missed by over 1 eV, and the worst by 3.9 eV. Sorted afterwards, those with a face that is said to be made neutral by a partly filled plane, or with a warning of a field, did no better than predicting no change, and those with a gap of over 6 eV were about 1.2 eV off. The work and the dipole are unchecked. About a fifth of the library was added after this comparison: most of its magnets, ordered alloys and semimetals, every crystal of over 24 atoms, and those with Pr, Nd or a noble gas.", "properties": {"valence offset": {"bar": "missed, with a mean error in a change of 0.92 eV, against a bar of 0.35 and 1.76 for predicting no change", "least_change_taken_as_resolved": "0.95 eV"}, "conduction offset": {"bar": "missed, with a mean error in a change of 0.70 eV, against a bar of 0.35 and 1.42 for predicting no change", "least_change_taken_as_resolved": "0.95 eV"}}}, "warnings": ["Only those faces of PbZrO₃ that have small cells were tried, so it may have one of lower energy.", "Nothing tests how far the two crystals would react in time, or whether this interface could be grown. Other faces, endings or oxygen contents can give very different values."], "caution": "Some of these results are doubtful; see the notes after them.", "substrate": {"formula": "PbZrO3", "space_group": "Pbam", "lattice_lengths_A": [5.88, 11.804, 8.193], "face": "(011)", "cells_in_the_ending": 1, "outer_planes_before_relaxing": "O, O at 0.4 Å, Pb₂Zr₂O at 1.1 Å, O at 1.4 Å (the cut goes through a plane of O₂, and leaves it partly filled, with O)", "on_the_relaxed_bare_face": "each element's outermost atom lies at a depth of 0.0 Å for O, 0.8 Å for Pb and 1.5 Å for Zr", "hse06_gap_eV": 3.53, "r2scan_rvv10_gap_without_spin_orbit_coupling_eV": 3.12, "spin_orbit_coupling_included": true, "bare_ionisation_energy_eV": 6.68, "bare_electron_affinity_eV": 3.15}, "film": {"formula": "Pb2O3", "space_group": "P2_1/c", "lattice_lengths_A": [7.562, 5.659, 7.824], "face": "(10-2)", "cells_in_the_ending": 1, "outer_planes_before_relaxing": "Pb₂O₂, Pb₂O₄ at 0.8 Å, Pb₂O₄ at 1.9 Å, Pb₂O₂ at 2.6 Å", "on_the_relaxed_bare_face": "each element's outermost atom lies at a depth of 0.0 Å for O and 0.0 Å for Pb", "note": "The lattice lengths are the unstrained crystal's, and the bare levels the strained film's.", "hse06_gap_eV": 1.99, "r2scan_rvv10_gap_without_spin_orbit_coupling_eV": 1.41, "spin_orbit_coupling_included": true, "bare_ionisation_energy_eV": 6.06, "bare_electron_affinity_eV": 4.07}, "fit": "1 cell of Pb₂O₃(10-2) on 1 of PbZrO₃(011), with [010] along [100], in 84.5 Å² and 240 atoms; the film is strained by +3.9% and +2.3% in the plane and −2.2% along its normal", "values": {"valence_offset_eV": 0.12, "conduction_offset_eV": -1.43, "work_of_separation_J_per_m2": 1.15, "shortest_distance_across_A": 2.15, "interface_dipole_eV": -0.51, "alignment": "between types I and II, as the two valence edges are nearly level"}, "standard_errors": {}, "definitions": {"valence_offset_eV": "The film's valence edge less the substrate's.", "conduction_offset_eV": "The film's conduction edge less the substrate's.", "work_of_separation_J_per_m2": "The energy to part the interface into two relaxed slabs, with the film still strained.", "shortest_distance_across_A": "The shortest distance between an atom of the substrate and one of the film.", "interface_dipole_eV": "How far joining raises the film's levels against the substrate's, from where a common vacuum level puts them."}, "search": ["the learned potential PET-MAD, with D3's dispersion, relaxed 32 placings, and has a work of separation of 1.17 J/m² for this one", "PbZrO₃ ends, before relaxing and in one cell of its face, in O, O at 0.4 Å, Pb₂Zr₂O at 1.1 Å, O at 1.4 Å (the cut goes through a plane of O₂, and leaves it partly filled, with O)", "Pb₂O₃ ends, before relaxing and in one cell of its face, in Pb₂O₂, Pb₂O₄ at 0.8 Å, Pb₂O₄ at 1.9 Å, Pb₂O₂ at 2.6 Å"], "other_endings": [], "bonding": "shortest distance across 2.15 Å (O–Zr, the film's atom first); contacts within 1.17 times their covalent radii and 0.7 Å of both atoms' shortest: O–Zr 2.4 per nm² at 2.15–2.21 Å, Pb–O 4.7 per nm² at 2.20–2.45 Å", "structure": {"cell_A": [[5.88, 0.0, 0.0], [0.0, 14.369, 0.0], [0.0, 0.0, 57.6]], "symbols": "O O O Pb Zr Zr Pb O O O O O O Pb Zr Zr Pb O O O O O O Pb Zr Zr Pb O O O O O O Pb Zr Zr Pb O O O O O O Pb Zr Zr Pb O O O O O O Pb Zr Zr Pb O O O O O O Pb Zr Zr Pb O O O O O O Pb Zr Zr Pb O O O O O O Pb Zr Zr Pb O O O O O O Pb Zr Zr Pb O O O O O O Pb Zr Zr Pb O O O O O O Pb Zr Zr Pb O O O O O Pb Pb O O Pb Pb O O O O Pb Pb O O Pb Pb O O O O Pb Pb O O Pb Pb O O O O Pb Pb O O Pb Pb O O O O Pb Pb O O Pb Pb O O O O Pb Pb O O Pb Pb O O O O Pb Pb O O Pb Pb O O O O Pb Pb O O Pb Pb O O O O Pb Pb O O Pb Pb O O O O Pb Pb O O Pb Pb O O O O Pb Pb O O Pb Pb O O O O Pb Pb O O Pb Pb O O", "substrate_atoms": 120, "positions_from_the_learned_potential_A": [[1.96, 10.78, 7.23], [0.89, 3.33, 7.54], [4.57, 1.22, 8.65], [2.0, 8.69, 7.97], [1.45, 4.72, 8.8], [1.52, 11.81, 8.8], [0.79, 1.23, 7.98], [4.01, 8.55, 8.88], [3.12, 5.75, 8.85], [0.09, 5.98, 9.38], [2.85, 13.03, 9.55], [5.7, 12.73, 9.23], [1.38, 10.15, 9.93], [4.3, 3.12, 10.16], [4.31, 6.91, 10.07], [4.43, 14.15, 10.09], [4.56, 10.31, 10.34], [1.88, 3.51, 10.34], [0.41, 0.81, 10.74], [3.37, 1.28, 11.18], [2.67, 7.77, 11.28], [5.53, 8.26, 11.3], [4.08, 5.46, 11.7], [1.14, 13.05, 11.96], [1.47, 9.3, 11.89], [1.48, 2.12, 11.86], [1.73, 5.79, 12.01], [4.64, 13.19, 12.05], [0.06, 10.75, 12.49], [3.02, 10.55, 12.51], [5.81, 3.18, 12.73], [2.87, 3.15, 13.13], [1.62, 0.63, 13.34], [4.65, 8.09, 13.53], [4.36, 11.72, 13.55], [4.46, 4.53, 13.55], [4.13, 0.97, 13.57], [1.18, 8.43, 13.76], [2.76, 5.79, 14.1], [5.7, 6.01, 14.26], [0.18, 12.67, 14.53], [3.12, 12.9, 14.69], [4.7, 10.26, 15.03], [1.75, 3.35, 15.22], [1.42, 14.15, 15.24], [1.52, 6.97, 15.24], [1.23, 10.59, 15.26], [4.26, 3.68, 15.46], [2.94, 1.21, 15.76], [0.0, 1.1, 15.93], [2.94, 8.07, 16.23], [0.0, 7.95, 16.4], [1.32, 5.48, 16.7], [4.17, 12.94, 16.89], [4.46, 2.2, 16.91], [4.36, 9.38, 16.92], [4.69, 5.82, 16.93], [1.76, 13.28, 17.13], [0.18, 10.64, 17.47], [3.12, 10.86, 17.62], [2.76, 3.15, 17.9], [5.7, 3.38, 18.05], [4.12, 0.73, 18.39], [1.19, 8.2, 18.59], [1.52, 4.63, 18.6], [1.42, 11.82, 18.61], [1.71, 1.07, 18.63], [4.56, 8.53, 18.82], [0.0, 6.06, 19.12], [2.94, 5.94, 19.29], [0.0, 12.92, 19.59], [2.94, 12.8, 19.76], [1.62, 10.33, 20.07], [4.65, 3.42, 20.26], [4.36, 7.05, 20.28], [4.46, 14.23, 20.28], [4.13, 10.66, 20.3], [1.18, 3.76, 20.49], [2.76, 1.12, 20.83], [5.7, 1.34, 20.99], [0.18, 8.0, 21.26], [3.12, 8.23, 21.42], [4.7, 5.58, 21.76], [1.75, 13.05, 21.95], [1.42, 9.48, 21.97], [1.52, 2.3, 21.97], [1.23, 5.92, 21.99], [4.29, 13.37, 22.17], [3.0, 10.88, 22.39], [0.04, 10.79, 22.76], [2.98, 3.4, 22.92], [0.05, 3.33, 23.09], [1.29, 0.8, 23.41], [4.2, 8.19, 23.55], [4.4, 11.88, 23.72], [4.39, 4.68, 23.67], [4.75, 0.98, 23.56], [1.77, 8.68, 23.86], [0.22, 5.94, 24.12], [3.13, 6.23, 24.26], [2.59, 12.75, 24.42], [5.57, 13.2, 24.73], [3.99, 10.47, 25.23], [1.25, 3.64, 25.33], [1.48, 14.19, 25.36], [1.43, 7.06, 25.36], [1.59, 10.58, 25.32], [4.7, 3.83, 25.57], [0.32, 1.53, 25.97], [3.14, 0.97, 25.9], [5.58, 7.99, 26.06], [2.41, 8.59, 26.52], [1.77, 5.76, 26.77], [4.84, 12.92, 27.51], [4.43, 2.11, 26.79], [4.32, 9.19, 26.88], [3.91, 5.56, 27.5], [1.11, 13.48, 27.21], [5.35, 10.67, 27.79], [3.31, 3.41, 27.88], [5.26, 14.25, 50.37], [3.39, 7.07, 50.37], [4.36, 2.4, 50.36], [4.29, 9.59, 50.35], [0.61, 2.39, 49.62], [2.16, 9.58, 49.61], [1.53, 7.57, 49.46], [1.24, 0.38, 49.46], [2.25, 12.84, 49.54], [0.52, 5.66, 49.54], [3.22, 1.05, 48.82], [5.43, 8.24, 48.81], [4.45, 6.14, 48.72], [4.2, 13.32, 48.72], [4.95, 11.32, 48.82], [3.7, 4.14, 48.82], [1.27, 11.18, 48.1], [1.5, 4.0, 48.11], [0.2, 14.17, 47.69], [2.56, 6.98, 47.69], [5.39, 6.02, 46.7], [3.26, 13.21, 46.7], [4.35, 9.11, 46.48], [4.3, 1.92, 46.48], [0.67, 8.9, 45.85], [2.1, 1.71, 45.85], [1.35, 14.1, 45.82], [1.42, 6.92, 45.82], [2.33, 4.92, 45.64], [0.44, 12.1, 45.64], [3.4, 7.51, 44.98], [5.25, 0.32, 44.98], [4.36, 12.68, 44.81], [4.29, 5.5, 44.81], [5.06, 3.52, 44.73], [3.59, 10.7, 44.73], [1.39, 3.32, 44.1], [1.38, 10.5, 44.1], [0.31, 6.48, 44.0], [2.46, 13.66, 44.0], [5.4, 12.61, 42.86], [3.25, 5.43, 42.86], [4.32, 1.4, 42.76], [4.33, 8.58, 42.76], [0.65, 1.2, 42.13], [2.12, 8.38, 42.13], [1.35, 6.4, 42.05], [1.42, 13.59, 42.05], [2.31, 11.58, 41.88], [0.46, 4.39, 41.88], [3.4, 14.15, 41.19], [5.25, 6.97, 41.19], [4.36, 4.95, 41.01], [4.29, 12.14, 41.02], [5.06, 10.16, 40.94], [3.59, 2.97, 40.94], [1.39, 9.96, 40.31], [1.38, 2.78, 40.31], [0.31, 13.12, 40.21], [2.46, 5.93, 40.21], [5.4, 4.88, 39.07], [3.25, 12.07, 39.07], [4.32, 8.04, 38.97], [4.33, 0.85, 38.97], [0.65, 7.84, 38.34], [2.12, 0.65, 38.34], [1.35, 13.04, 38.26], [1.42, 5.86, 38.26], [2.31, 3.85, 38.09], [0.46, 11.03, 38.08], [3.4, 6.42, 37.4], [5.25, 13.61, 37.4], [4.36, 11.59, 37.22], [4.29, 4.41, 37.22], [5.06, 2.43, 37.15], [3.59, 9.62, 37.15], [1.39, 2.23, 36.52], [1.38, 9.42, 36.52], [0.31, 5.39, 36.42], [2.46, 12.57, 36.42], [5.4, 11.52, 35.28], [3.25, 4.34, 35.28], [4.32, 0.31, 35.18], [4.33, 7.49, 35.18], [0.65, 0.11, 34.55], [2.12, 7.3, 34.55], [1.35, 5.32, 34.47], [1.42, 12.5, 34.47], [2.31, 10.49, 34.29], [0.46, 3.31, 34.29], [3.4, 13.07, 33.5], [5.25, 5.88, 33.52], [4.33, 3.86, 33.46], [4.32, 11.03, 33.47], [5.1, 9.07, 33.45], [3.58, 1.87, 33.45], [1.41, 8.83, 32.8], [1.37, 1.71, 32.78], [0.29, 12.08, 32.59], [2.46, 4.83, 32.6], [5.5, 3.58, 31.61], [3.2, 10.87, 31.59], [4.46, 6.86, 31.33], [4.2, 14.04, 31.44], [0.66, 6.58, 30.61], [2.15, 13.77, 30.5], [1.33, 11.84, 30.61], [1.45, 4.63, 30.56], [2.48, 2.63, 30.65], [0.33, 9.88, 30.66], [3.46, 5.28, 29.89], [5.2, 12.52, 29.86], [4.34, 10.45, 29.82], [4.35, 3.17, 29.84], [4.88, 1.23, 28.66], [3.96, 8.49, 28.89], [1.44, 1.01, 28.73], [1.49, 8.52, 28.86], [0.26, 3.81, 28.91], [2.42, 10.83, 28.95]], "relaxed_positions_A": [[1.96, 10.78, 7.23], [0.89, 3.33, 7.54], [4.57, 1.22, 8.65], [2.0, 8.69, 7.97], [1.45, 4.72, 8.8], [1.52, 11.81, 8.8], [0.79, 1.23, 7.98], [4.01, 8.55, 8.88], [3.12, 5.75, 8.85], [0.09, 5.98, 9.38], [2.85, 13.03, 9.55], [5.7, 12.73, 9.23], [1.38, 10.15, 9.93], [4.3, 3.12, 10.16], [4.31, 6.91, 10.07], [4.43, 14.15, 10.09], [4.56, 10.31, 10.34], [1.88, 3.51, 10.34], [0.41, 0.81, 10.74], [3.37, 1.28, 11.18], [2.67, 7.77, 11.28], [5.53, 8.26, 11.3], [4.08, 5.46, 11.7], [1.14, 13.05, 11.96], [1.47, 9.3, 11.89], [1.48, 2.12, 11.86], [1.73, 5.79, 12.01], [4.64, 13.19, 12.05], [0.06, 10.75, 12.49], [3.02, 10.55, 12.51], [5.81, 3.18, 12.73], [2.87, 3.15, 13.13], [1.62, 0.63, 13.34], [4.65, 8.09, 13.53], [4.36, 11.72, 13.55], [4.46, 4.53, 13.55], [4.13, 0.97, 13.57], [1.18, 8.43, 13.76], [2.76, 5.79, 14.1], [5.7, 6.01, 14.26], [0.18, 12.67, 14.53], [3.12, 12.9, 14.69], [4.7, 10.26, 15.03], [1.75, 3.35, 15.22], [1.42, 14.15, 15.24], [1.52, 6.97, 15.24], [1.23, 10.59, 15.26], [4.26, 3.68, 15.46], [2.94, 1.21, 15.76], [0.0, 1.1, 15.93], [2.94, 8.07, 16.23], [0.0, 7.95, 16.4], [1.32, 5.48, 16.7], [4.17, 12.94, 16.89], [4.46, 2.2, 16.91], [4.36, 9.38, 16.92], [4.69, 5.82, 16.93], [1.76, 13.28, 17.13], [0.18, 10.64, 17.47], [3.12, 10.86, 17.62], [2.76, 3.15, 17.9], [5.7, 3.38, 18.05], [4.12, 0.73, 18.39], [1.19, 8.2, 18.59], [1.52, 4.63, 18.6], [1.42, 11.82, 18.61], [1.71, 1.07, 18.63], [4.56, 8.53, 18.82], [0.0, 6.06, 19.12], [2.94, 5.94, 19.29], [0.0, 12.92, 19.59], [2.94, 12.8, 19.76], [1.62, 10.33, 20.07], [4.65, 3.42, 20.26], [4.36, 7.05, 20.28], [4.46, 14.23, 20.28], [4.13, 10.66, 20.3], [1.18, 3.76, 20.49], [2.76, 1.12, 20.83], [5.7, 1.34, 20.99], [0.18, 8.0, 21.26], [3.12, 8.23, 21.42], [4.7, 5.58, 21.76], [1.75, 13.05, 21.95], [1.42, 9.48, 21.97], [1.52, 2.3, 21.97], [1.23, 5.92, 21.99], [4.28, 13.38, 22.2], [3.0, 10.89, 22.43], [0.06, 10.8, 22.82], [2.96, 3.4, 22.95], [0.04, 3.32, 23.1], [1.27, 0.81, 23.44], [4.2, 8.21, 23.53], [4.4, 11.89, 23.72], [4.39, 4.69, 23.66], [4.73, 1.01, 23.53], [1.79, 8.68, 23.87], [0.22, 5.93, 24.14], [3.14, 6.24, 24.27], [2.59, 12.75, 24.45], [5.55, 13.2, 24.78], [3.99, 10.48, 25.25], [1.24, 3.64, 25.31], [1.47, 14.2, 25.35], [1.44, 7.07, 25.35], [1.6, 10.59, 25.29], [4.68, 3.84, 25.58], [0.33, 1.55, 26.06], [3.14, 0.97, 25.91], [5.6, 8.01, 26.06], [2.43, 8.58, 26.54], [1.77, 5.76, 26.76], [4.84, 12.92, 27.43], [4.41, 2.13, 26.79], [4.32, 9.2, 26.86], [3.91, 5.57, 27.44], [1.1, 13.5, 27.24], [5.34, 10.68, 27.8], [3.3, 3.42, 27.89], [5.26, 14.26, 50.32], [3.39, 7.08, 50.32], [4.36, 2.42, 50.31], [4.29, 9.6, 50.31], [0.61, 2.4, 49.57], [2.16, 9.59, 49.57], [1.52, 7.58, 49.42], [1.24, 0.39, 49.42], [2.25, 12.85, 49.5], [0.52, 5.68, 49.5], [3.22, 1.07, 48.77], [5.42, 8.25, 48.77], [4.45, 6.16, 48.67], [4.2, 13.34, 48.67], [4.95, 11.34, 48.77], [3.7, 4.15, 48.78], [1.27, 11.19, 48.05], [1.49, 4.01, 48.06], [0.2, 14.18, 47.64], [2.56, 7.0, 47.64], [5.39, 6.04, 46.66], [3.26, 13.22, 46.66], [4.35, 9.12, 46.43], [4.3, 1.94, 46.43], [0.67, 8.91, 45.81], [2.1, 1.73, 45.81], [1.35, 14.12, 45.77], [1.42, 6.94, 45.77], [2.33, 4.93, 45.59], [0.44, 12.12, 45.59], [3.4, 7.52, 44.93], [5.24, 0.34, 44.93], [4.36, 12.69, 44.76], [4.29, 5.51, 44.76], [5.05, 3.53, 44.68], [3.59, 10.72, 44.69], [1.38, 3.33, 44.06], [1.38, 10.52, 44.06], [0.31, 6.49, 43.95], [2.46, 13.67, 43.95], [5.4, 12.62, 42.81], [3.25, 5.44, 42.81], [4.32, 1.41, 42.71], [4.32, 8.59, 42.71], [0.65, 1.21, 42.08], [2.12, 8.4, 42.08], [1.35, 6.42, 42.01], [1.42, 13.6, 42.0], [2.3, 11.59, 41.83], [0.46, 4.41, 41.83], [3.4, 14.17, 41.14], [5.24, 6.98, 41.14], [4.36, 4.97, 40.97], [4.29, 12.15, 40.97], [5.05, 10.17, 40.89], [3.59, 2.99, 40.9], [1.38, 9.98, 40.27], [1.38, 2.79, 40.27], [0.31, 13.13, 40.16], [2.46, 5.95, 40.16], [5.4, 4.89, 39.02], [3.25, 12.08, 39.02], [4.32, 8.05, 38.92], [4.32, 0.87, 38.92], [0.65, 7.85, 38.29], [2.12, 0.67, 38.29], [1.35, 13.06, 38.21], [1.42, 5.88, 38.21], [2.3, 3.87, 38.04], [0.46, 11.05, 38.04], [3.4, 6.44, 37.35], [5.24, 13.62, 37.35], [4.36, 11.61, 37.18], [4.29, 4.43, 37.18], [5.05, 2.45, 37.1], [3.59, 9.63, 37.1], [1.38, 2.25, 36.48], [1.38, 9.43, 36.48], [0.31, 5.4, 36.37], [2.46, 12.59, 36.37], [5.4, 11.54, 35.23], [3.25, 4.36, 35.23], [4.32, 0.33, 35.13], [4.32, 7.51, 35.13], [0.65, 0.13, 34.5], [2.12, 7.31, 34.5], [1.35, 5.33, 34.42], [1.42, 12.52, 34.42], [2.3, 10.51, 34.25], [0.46, 3.32, 34.25], [3.41, 13.09, 33.46], [5.24, 5.9, 33.51], [4.33, 3.88, 33.4], [4.32, 11.06, 33.42], [5.11, 9.1, 33.45], [3.55, 1.91, 33.46], [1.4, 8.86, 32.75], [1.37, 1.74, 32.73], [0.29, 12.1, 32.56], [2.46, 4.85, 32.58], [5.51, 3.56, 31.59], [3.18, 10.86, 31.57], [4.44, 6.93, 31.22], [4.2, 14.1, 31.34], [0.65, 6.58, 30.6], [2.14, 13.79, 30.48], [1.31, 11.87, 30.56], [1.46, 4.65, 30.52], [2.49, 2.68, 30.66], [0.31, 9.93, 30.66], [3.48, 5.31, 29.87], [5.17, 12.54, 29.86], [4.32, 10.49, 29.79], [4.36, 3.2, 29.81], [4.87, 1.27, 28.7], [3.94, 8.51, 28.92], [1.4, 1.05, 28.67], [1.5, 8.57, 28.81], [0.28, 3.83, 28.89], [2.39, 10.87, 28.91]], "largest_force_eV_per_A": 0.045}, "notes_on_the_results": {"warnings": ["PbZrO₃'s bare levels, and so the dipole, are those of its partly filled plane, and may be far from a real surface's. So may the line-up, where the crystals hardly bond."]}, "run_times": ["structure search with the learned potential PET-MAD and D3 (240 atoms): 669 s on 16 vCPUs (Intel Xeon).", "r²SCAN+rVV10 potentials and edges of a bulk crystal in our DFT code, 2 runs (20 to 40 atoms): 16 to 25 s each on 16 vCPUs (Intel Xeon).", "HSE06 band edges of a bulk crystal in our DFT code, 2 runs (20 to 40 atoms): 13 to 50 s each on 60 vCPUs (AMD EPYC).", "r²SCAN+rVV10 relaxation of a slab in our DFT code, 3 runs (120 to 240 atoms): 161 to 2,029 s each on 16 vCPUs (AMD EPYC).", "r²SCAN+rVV10 single point of a slab in our DFT code, 3 runs (120 to 240 atoms): 60 to 357 s each on 16 vCPUs (AMD EPYC)."]}